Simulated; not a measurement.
{"series": "Pairs of F on a site of O with a defect on a site of Ga in β-Ga2O3, at the charge 0", "what_changes": "the partner", "about": "These values are gathered from the members' own records, and the series may have further members that aren't given here. A pair of members is compared in the methods that have both. The methods disagree on it if two put it in opposite orders, each by more than any stated margin, and it's otherwise too close to tell if one is within that margin. Signs are counted likewise. A percentage is null where the mean size is within the margin. Agreement between methods doesn't show that they're right.", "quantities": [{"quantity": "the relaxation volume, in Å³", "methods_and_checks": ["Plane-wave PAW DFT, from supercells' stresses, with each method on its own lattice. Against measurements, and as a share of their mean size, HSE06 missed the volumes of 12 dopants in Si, Ge, GaAs and diamond by 20% on average, the pressure shifts of 16 levels in Si, Ge, GaAs and InP by 19%, and the traceless dipoles of 6 defects in Si and diamond by 26%, with every clear sign right. Most of those levels' shifts are largely the band's own. No other host was checked, and so no oxide or nitride."], "members": [{"member": "Be on a site of Ga", "HSE06": -5.9, "DD-r²SCAN": -5.8, "r²SCAN": -6.0}, {"member": "Ca on a site of Ga", "HSE06": 13.0, "DD-r²SCAN": 12.5, "r²SCAN": 12.6, "HSEsol": 12.3}, {"member": "Fe on a site of Ga", "HSE06": 5.6, "DD-r²SCAN": 5.5, "r²SCAN": 5.1}, {"member": "Li on a site of Ga", "HSE06": 1.6, "DD-r²SCAN": 1.4, "r²SCAN": 1.2}, {"member": "Mg on a site of Ga", "HSE06": 3.6, "DD-r²SCAN": 3.3, "r²SCAN": 3.3, "HSEsol": 3.4}, {"member": "Zn on a site of Ga", "HSE06": 3.1, "DD-r²SCAN": 2.8, "r²SCAN": 2.8, "HSEsol": 2.8}, {"member": "a vacancy of Ga", "HSE06": -0.8, "DD-r²SCAN": -1.2, "r²SCAN": -2.0}], "agreement": {"margin": 0.7, "all methods": {"on_each_member's_sign": {"agree": 7, "disagree": 0}, "on_each_pair's_order": {"agree": 20, "disagree": 0, "too_close_to_tell": 1}}, "DD-r²SCAN against HSE06": {"on_each_member's_sign": {"agree": 7, "disagree": 0}, "on_each_pair's_order": {"agree": 20, "disagree": 0, "too_close_to_tell": 1}, "mean_difference": -0.243, "mean_absolute_difference_as_percent_of_the_mean_size": 5.7, "mean_absolute_difference_in_changes_between_members_as_percent_of_their_mean_size": 3.5}, "r²SCAN against HSE06": {"on_each_member's_sign": {"agree": 7, "disagree": 0}, "on_each_pair's_order": {"agree": 20, "disagree": 0, "too_close_to_tell": 1}, "mean_difference": -0.457, "mean_absolute_difference_as_percent_of_the_mean_size": 9.5, "mean_absolute_difference_in_changes_between_members_as_percent_of_their_mean_size": 5.3}, "HSEsol against HSE06": {"on_each_member's_sign": {"agree": 3, "disagree": 0}, "on_each_pair's_order": {"agree": 2, "disagree": 0, "too_close_to_tell": 1}, "mean_difference": -0.4, "mean_absolute_difference_as_percent_of_the_mean_size": 6.1, "mean_absolute_difference_in_changes_between_members_as_percent_of_their_mean_size": 5.1}}}]}